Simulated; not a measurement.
{"series": "Adsorption of water and the alcohols, ROH, on TiN(111), with a full layer of NH in the places of the next N, beyond DFT", "what_changes": "the group R", "about": "These values are gathered from the members' own records, and the series may have further members that aren't given here. A pair of members is compared in the methods that have both. The methods disagree on it if two put it in opposite orders, each by more than any stated margin, and it's otherwise too close to tell if one is within that margin. Signs are counted likewise. A percentage is null where the mean size is within the margin. Agreement between methods doesn't show that they're right.", "quantities": [{"quantity": "adsorption energy, in eV", "methods_and_checks": ["Plane-wave PAW DFT, with one adsorbate in a periodic slab's cell. A learned potential proposed the poses, r²SCAN+rVV10 relaxed the best, and the other functionals took its lowest structure, which they relaxed again on metals and left as it was elsewhere, so another form may be lower in them. Each value is for the lowest structure found in which the adsorbate stays whole, counted from the clean slab and the free adsorbate, and is negative for binding. A member that reacted in every start, or in effect in its lowest structure, is missing. Reactions weren't searched for and no barrier was calculated, so a member with no remark on a lower product may be only metastable too. Members can also differ in their cell, as each one's coverage shows, and unlike surfaces in their slab's thickness and in how fully they're ended. The methods beyond DFT are single points on r²SCAN+rVV10's structures. The RPA takes the whole slab and PBEsol's orbitals, and rSE adds renormalised single excitations. A CCSD(T)-corrected value is RPA+rSE's on the slab, or failing that r²SCAN+rVV10's, plus CCSD(T)'s difference from it on a capped cluster."], "members": [{"member": "H2O", "note": "1.1 per nm²; hydrogen-bonded; in r²SCAN+rVV10 its class is unchecked against measurements; in RPA its class is unchecked against measurements", "RPA": -0.22, "r²SCAN+rVV10": -0.33, "rev-vdW-DF2": -0.26, "vdW-DF2": -0.24}, {"member": "MeOH", "note": "1.1 per nm²; hydrogen-bonded; in r²SCAN+rVV10 its class is unchecked against measurements; in RPA its class is unchecked against measurements", "RPA": -0.32, "r²SCAN+rVV10": -0.44, "rev-vdW-DF2": -0.36, "vdW-DF2": -0.31}, {"member": "EtOH", "note": "1.1 per nm²; hydrogen-bonded; in r²SCAN+rVV10 its class is unchecked against measurements; in RPA its class is unchecked against measurements", "RPA": -0.36, "r²SCAN+rVV10": -0.49, "rev-vdW-DF2": -0.4, "vdW-DF2": -0.36}], "agreement": {"margin": 0.05, "all methods": {"on_each_member's_sign": {"agree": 3, "disagree": 0}, "on_each_pair's_order": {"agree": 2, "disagree": 0, "too_close_to_tell": 1}}, "r²SCAN+rVV10 against RPA": {"on_each_member's_sign": {"agree": 3, "disagree": 0}, "on_each_pair's_order": {"agree": 2, "disagree": 0, "too_close_to_tell": 1}, "mean_difference": -0.12, "mean_absolute_difference_as_percent_of_the_mean_size": 40.0, "mean_absolute_difference_in_changes_between_members_as_percent_of_their_mean_size": 14.3}, "rev-vdW-DF2 against RPA": {"on_each_member's_sign": {"agree": 3, "disagree": 0}, "on_each_pair's_order": {"agree": 2, "disagree": 0, "too_close_to_tell": 1}, "mean_difference": -0.04, "mean_absolute_difference_as_percent_of_the_mean_size": 13.3, "mean_absolute_difference_in_changes_between_members_as_percent_of_their_mean_size": 0.0}, "vdW-DF2 against RPA": {"on_each_member's_sign": {"agree": 3, "disagree": 0}, "on_each_pair's_order": {"agree": 2, "disagree": 0, "too_close_to_tell": 1}, "mean_difference": -0.00333, "mean_absolute_difference_as_percent_of_the_mean_size": 3.3, "mean_absolute_difference_in_changes_between_members_as_percent_of_their_mean_size": 21.4}}}]}